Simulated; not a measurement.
{"subject": "a clean grain boundary", "material": "HfN (rock salt)", "boundary": "Σ83 (119)[1-10] symmetric tilt boundary", "method": "Plane-wave PAW DFT in our DFT code, at 0 K, without vibrations or spin–orbit coupling. The cell is a periodic bicrystal of 96 atoms, with two equivalent boundaries about 13 Å apart. r²SCAN relaxed its atoms (to 0.01 eV/Å, from a shaken start in place of the program's test for saddles) and its third vector, with the other two held at r²SCAN's bulk lattice. The boundary's energy is the bicrystal's excess over the perfect crystal, on the same k-points in the plane. The work of separation is the energy to part one boundary into two faces in the same repeat, so it has no plastic work and no larger reconstruction. The faces are as the cut leaves them, and may keep part of the boundary. r²SCAN relaxed the faces on a coarser mesh, and their energy is on the bicrystal's. The values in PBEsol and RPBE are single points on r²SCAN's structures, scaled evenly to each method's own bulk volume. The bicrystal's mesh has 80 k-points, a Gaussian smearing of 0.15 eV is extrapolated to none, and the smooth cutoff's middle is 510 eV in r²SCAN, 480 eV in PBEsol and 480 eV in RPBE. The search for lower electronic states was on for these energies.", "search": "Potentials only proposed the structures. 1,871 trials, many with annealing, varied the grains' slide and the boundary's number of atoms, in repeats of up to 2 coincidence cells, at the crystal's own composition. Most ran on the learned potential NEP89, and the learned potential PET-MAD ranked the best. The first two searches, which were independent, ended on the same energy. r²SCAN relaxed 5 candidates, and this is the lowest that ended soundly, or the simplest within 0.003 J/m² plus 0.7% of it. The cut is the weakest that the potential found among 69 flat and wavy ones, with the two weakest compared in r²SCAN.", "lab_check": "Our energies of conducting compounds' boundaries have no lab check, as we found no usable measurement.", "our_tests": "These are of samples from all our crystals. Of 62 boundaries searched again, about three times as long and from other seeds, 4 fell by 3 to 5% in energy and no other by over 1%. In 30, grains 1.7 times as thick changed the energy by 1.3% on average (at most 6.5%), and the excess volume by 0.03 Å (10% of its mean). Relaxing 13 again, with no symmetry and the program's own tolerances and test for saddles, left 12 within 0.5%, while one grain of the other transformed. On six, VASP's r²SCAN was within 3% of our DFT code's in the work of separation, and in the energy within 4%, or 0.003 J/m² for a twin of 0.02.", "doubts": ["Its work of separation is an upper bound, as a larger repeat or a further search may find a weaker cut.", "Some of these results are doubtful; see the notes after them."], "geometry": {"relation": "The upper grain is the lower one turned by 180° about the boundary's normal.", "disorientation_deg": 17.9, "lower_grain's_directions": {"x": "[1-10]", "y": "[99-2]"}, "r²SCAN_lattice_constants_A": [4.525, 4.525, 4.525], "in_series": ["symmetric tilt about [1-10], at 17.9° (the tilt angle, which is 0° on (001))"]}, "boundary_energy_J_m2": {"r²SCAN": 1.74, "PBEsol": 2.246, "RPBE": 1.55}, "r²SCAN_plain_faces": {"about": "r²SCAN relaxed the perfect crystal's slab, 14 Å thick or more and in its smallest repeat, at the flat cut on this plane that the potential found weakest. Where the grains' planes differ, it's the mean of their two slabs. The work to those faces is the work of that cleaving less the boundary's energy.", "work_of_cleaving_the_perfect_crystal_J_m2": 3.69, "work_of_separation_to_those_faces_J_m2": 1.95}, "r²SCAN_form": {"about": "A bond joins unlike atoms within 2.83 Å, so any between like atoms go uncounted. An atom is disturbed if its nearest shells, of twelve or more atoms, lie, as a root mean square, over a tenth of the shortest bond from their places in either grain. A hole's radius is the distance from its middle to the nearest nucleus. Counts are for one boundary.", "excess_volume_A3_per_A2": 0.87, "repeat_in_coincidence_cells": 1, "repeat's_area_A2": 46.6, "the_boundary's_plane_is": "no mirror or glide plane", "disturbed_atoms_per_nm2": 47.2, "net_bonds_missing_per_nm2": 19.3, "bonds_cut_in_separation_per_nm2": 12.9, "shortest_distances_A": {"bicrystal": {"Hf–Hf": 2.99, "Hf–N": 2.06, "N–N": 3.02}, "bulk": {"Hf–Hf": 3.2, "Hf–N": 2.26, "N–N": 3.2}}, "roomiest_hole's_radius_A": {"bicrystal": 2.33, "bulk": 1.96}}, "r²SCAN_sites": {"about": "The 12 most disturbed of the boundary's unlike sites, and then the bulk's.", "columns": ["element", "height_over_the_boundary_A", "in_each_repeat", "bonds", "shortest_bond_A", "mean_bond_A", "voronoi_volume_A3", "bader_charge_e"], "rows": [["Hf", 0.1, 1, 3, 2.06, 2.13, 18.0, 1.57], ["N", 1.75, 1, 4, 2.09, 2.12, 14.0, -1.83], ["N", -0.74, 1, 4, 2.09, 2.17, 14.5, -1.83], ["N", -1.53, 1, 4, 2.06, 2.11, 13.9, -1.82], ["Hf", 0.3, 1, 5, 2.19, 2.38, 15.6, 1.73], ["Hf", 0.09, 1, 4, 2.12, 2.18, 14.0, 1.38], ["Hf", 1.74, 1, 5, 2.13, 2.27, 13.7, 1.69], ["Hf", -1.54, 1, 5, 2.15, 2.27, 13.8, 1.77], ["Hf", 3.09, 1, 5, 2.26, 2.28, 14.7, 1.72], ["N", 3.68, 1, 5, 2.2, 2.23, 13.4, -1.89], ["Hf", -2.82, 1, 6, 2.09, 2.26, 11.6, 2.28], ["N", 0.09, 1, 6, 2.22, 2.23, 11.1, -2.0], ["Hf", "bulk", null, 6, 2.26, 2.26, 11.6, 2.02], ["N", "bulk", null, 6, 2.26, 2.26, 11.6, -2.02]]}, "r²SCAN_other_forms": [{"repeat_in_coincidence_cells": 1, "boundary_energy_J_m2": 1.892, "excess_volume_A3_per_A2": 0.46}, {"repeat_in_coincidence_cells": 2, "boundary_energy_J_m2": 2.02, "excess_volume_A3_per_A2": 0.57}], "r²SCAN_structure": {"about": "The relaxed bicrystal, in Cartesian Å. One boundary lies at z = 12.79, and the other at about 0.", "cell": [[3.2, 0.0, 0.0], [1.6, 14.576, 0.0], [0.0, 0.0, 25.576]], "atoms": ["Hf 3.20 1.11 0.09", "Hf 3.20 4.21 0.09", "N 1.60 2.67 0.09", "Hf 1.60 10.84 0.10", "N 1.60 5.87 0.18", "Hf 3.20 7.70 0.30", "Hf 3.20 13.57 1.74", "N 1.60 12.16 1.75", "N 3.20 0.71 2.17", "Hf 1.60 2.38 2.31", "N 3.20 4.03 2.39", "Hf 1.60 5.67 2.51", "N 3.20 7.15 2.87", "Hf 1.60 8.74 3.09", "N 3.20 10.22 3.68", "Hf 1.60 11.74 3.80", "N 3.20 13.36 4.04", "Hf 3.20 0.40 4.26", "N 1.60 2.01 4.50", "Hf 3.20 3.63 4.69", "N 1.60 5.22 4.80", "Hf 3.20 6.75 5.16", "N 1.60 8.30 5.38", "Hf 3.20 9.83 5.85", "N 1.60 11.45 6.06", "Hf 3.20 13.02 6.29", "N 3.20 0.06 6.50", "Hf 1.60 1.68 6.70", "N 3.20 3.25 6.95", "Hf 1.60 4.84 7.13", "N 3.20 6.37 7.48", "Hf 1.60 7.90 7.72", "N 3.20 9.45 8.14", "Hf 1.60 11.04 8.30", "N 3.20 12.68 8.46", "Hf 1.60 14.30 8.73", "N 1.60 1.32 8.96", "Hf 3.20 2.95 9.21", "N 1.60 4.50 9.37", "Hf 3.20 5.95 9.97", "N 1.60 7.53 9.98", "Hf 3.20 9.05 10.29", "N 1.60 10.59 10.59", "Hf 3.20 12.25 10.66", "N 1.60 13.95 10.81", "Hf 1.60 1.05 11.25", "N 3.20 2.49 11.26", "N 3.20 5.80 12.05", "Hf 1.60 13.47 12.88", "Hf 1.60 10.36 12.88", "N 3.20 11.90 12.88", "Hf 3.20 3.74 12.89", "N 3.20 8.71 12.97", "Hf 1.60 6.87 13.08", "Hf 1.60 1.01 14.53", "N 3.20 2.42 14.54", "N 1.60 13.87 14.96", "Hf 3.20 12.20 15.09", "N 1.60 10.54 15.18", "Hf 3.20 8.91 15.30", "N 1.60 7.42 15.66", "Hf 3.20 5.83 15.87", "N 1.60 4.35 16.47", "Hf 3.20 2.84 16.59", "N 1.60 1.21 16.83", "Hf 1.60 14.18 17.05", "N 3.20 12.57 17.29", "Hf 1.60 10.94 17.48", "N 3.20 9.36 17.59", "Hf 1.60 7.82 17.95", "N 3.20 6.27 18.16", "Hf 1.60 4.75 18.64", "N 3.20 3.13 18.85", "Hf 1.60 1.55 19.08", "N 1.60 14.52 19.28", "Hf 3.20 12.90 19.49", "N 1.60 11.33 19.74", "Hf 3.20 9.73 19.92", "N 1.60 8.21 20.26", "Hf 3.20 6.67 20.50", "N 1.60 5.13 20.93", "Hf 3.20 3.53 21.09", "N 1.60 1.89 21.25", "Hf 3.20 0.28 21.52", "N 3.20 13.26 21.75", "Hf 1.60 11.63 22.00", "N 3.20 10.08 22.15", "Hf 1.60 8.62 22.76", "N 3.20 7.05 22.77", "Hf 1.60 5.52 23.08", "N 3.20 3.98 23.37", "Hf 1.60 2.33 23.45", "N 3.20 0.63 23.60", "Hf 3.20 13.52 24.04", "N 1.60 12.09 24.05", "N 1.60 8.78 24.84"]}, "notes_on_the_results": {"doubts": ["The grains are distorted even in their middles (an atom's neighbours lie up to 0.18 Å from their places), so the two boundaries interact. ", "Its other forms may differ from it only in their grains' thickness.", "In r²SCAN, PBEsol and RPBE the cleaved cell is spin-polarised."]}, "run_times": ["search for the boundary's low forms, on the learned potential NEP89 (in LAMMPS) and the learned potential PET-MAD, 2 runs: 1,006 to 1,102 s each on 16 vCPUs (AMD EPYC, Intel Xeon).", "r²SCAN relaxation of the bulk, in our DFT code (2 atoms): 20 s on 16 vCPUs (AMD EPYC).", "r²SCAN relaxation of one form of the boundary, with single points of it and of the perfect crystal, in our DFT code, 4 runs (96 to 104 atoms): 916 to 1,546 s each on 16 vCPUs (AMD EPYC, Intel Xeon).", "r²SCAN relaxation of one form of the boundary, with single points of it and of the perfect crystal, in our DFT code (208 atoms): 1,022 s on 32 vCPUs (Intel Xeon).", "r²SCAN single points of the bicrystal and the perfect crystal, in our DFT code (96 atoms): 4,344 s on 16 vCPUs (AMD EPYC).", "search for the weakest cut, on the learned potential PET-MAD (96 atoms): 74 s on 16 vCPUs (Intel Xeon).", "r²SCAN relaxation and single point of the cleaved cell, in our DFT code, 3 runs (58 to 96 atoms): 90 to 237 s each on one H100.", "PBEsol relaxation of the bulk, in our DFT code (2 atoms): 17 s on 16 vCPUs (AMD EPYC).", "PBEsol single points of the bicrystal and the perfect crystal, in our DFT code (96 atoms): 40 s on one H100.", "PBEsol single point of the cleaved cell, in our DFT code (96 atoms): 91 s on one H100.", "RPBE relaxation of the bulk, in our DFT code (2 atoms): 18 s on 16 vCPUs (AMD EPYC).", "RPBE single points of the bicrystal and the perfect crystal, in our DFT code (96 atoms): 37 s on one H100.", "RPBE single point of the cleaved cell, in our DFT code (96 atoms): 89 s on one H100.", "r²SCAN single points of the bicrystal and the perfect crystal, in our DFT code, 2 runs (100 to 208 atoms): 158 to 183 s each on one H100.", "search for the perfect crystal's weakest flat cut, on the learned potential PET-MAD (58 atoms): 29 s on 8 vCPUs (AMD EPYC)."]}